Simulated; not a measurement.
{"property": "energy of slip along a plane", "host": "Al", "host_structure": "fcc", "slip": "slip by 1/2[1 1 0] on (0 0 1)", "series": ["The slip by 1/2[1 1 0] on (0 0 1) in fcc crystals", "Slip in fcc Al"], "definition": "It's the generalised stacking-fault energy: the excess over the perfect crystal, for each unit of area, as the crystal above a plane slips on that below. Its highest value is the unstable fault energy, and isn't a dislocation's Peierls barrier. On the straight path the atoms and the cell relax only along the normal. Its second half mirrors its first. No atom relaxes along the vector, and the plane keeps its smallest cell, so a lower route may exist.", "method": "r²SCAN, with plane waves and PAW, in a leaning periodic cell of 11 atoms with no vacuum, and one slip plane in its 22 Å. The learned potential PET-MAD mapped 121 shifts, up to 1.0 Å to either side of the straight path. It found no route over 4% lower, and r²SCAN's top fell by under 2% when it was shaken and freed sideways. The plane waves faded out smoothly about a cutoff of 300 eV, with Gaussian smearing of 0.2 eV, and energies are taken to zero width. It was relaxed on 23×23×3 (generalised) k-points, and its energy is on 43×43×6 (generalised). The DFT code's search for lower electronic states ran on each final structure, and included magnetic ones. PBEsol, RPBE and LDA repeated the highest points as single points on r²SCAN's structures, at 300, 300 and 300 eV. The structures were scaled by 1.005 for PBEsol, 1.018 for RPBE and 0.997 for LDA, which brings the pure host to that functional's own volume. There is no spin–orbit coupling, and no vibration or temperature. Neighbours are listed out to 3.45 Å, or to 1.22 times the nearest one's distance if that is more.", "known_errors": "The energy of slip hasn't been checked against measurements. Cells half as long again moved six curves' tops by 0.3% on average. A search on a wider grid, with about four times the points, found no lower unbroken path for any of 20 curves drawn at random.", "geometry_r2SCAN": {"vector_in_the_printed_cells_ang": [0.0, 2.825, 0.0], "its_length_ang": 2.825, "gap_between_the_atomic_planes_ang": 1.997}, "straight_path": {"highest_energy_mJ_per_m2": {"r2SCAN": 480, "PBEsol": 395, "RPBE": 341, "LDA": 375}, "agreement": "The methods agree on the sign. They span 139, or 35% of their mean size.", "its_share_of_the_vector": 0.5, "steepest_slope_r2SCAN_GPa": 6.14, "curve_r2SCAN": {"share_of_the_vector": [0.1, 0.2, 0.3, 0.4, 0.5], "energy_mJ_per_m2": [84.6, 252, 387, 459, 480], "restoring_stress_GPa": [5.33, 5.76, 3.64, 1.52, 0.0], "expansion_along_the_normal_ang": [0.04, 0.13, 0.22, 0.28, 0.3], "shortest_distance_across_the_plane_ang": ["Al–Al 2.73", "Al–Al 2.71", "Al–Al 2.72", "Al–Al 2.73", "Al–Al 2.74"]}, "at_the_highest_point_r2SCAN": {"on_the_coarser_mesh_mJ_per_m2": 473, "nearest_inequivalent_atoms": [{"element": "Al", "height_ang": -5.14, "neighbours_ang": "12 Al at 2.825"}, {"element": "Al", "height_ang": -3.15, "neighbours_ang": "4 Al at 2.809, 8 Al at 2.825"}, {"element": "Al", "height_ang": -1.17, "neighbours_ang": "2 Al at 2.735, 4 Al at 2.809, 4 Al at 2.825"}], "cell_ang": [[2.825, 0.0, 0.0], [0.0, 2.825, 0.0], [-1.412, 0.0, 22.27]], "atoms_ang": ["Al 1.412 1.412 0.839", "Al 0.000 0.000 2.831", "Al 1.412 1.412 4.829", "Al 0.000 0.000 6.828", "Al 1.412 1.412 8.803", "Al 0.000 1.412 11.145", "Al 1.412 0.000 13.120", "Al 0.000 1.412 15.119", "Al 1.412 0.000 17.117", "Al 0.000 1.412 19.109", "Al 1.412 0.000 21.109"]}}, "perfect_crystal_r2SCAN": {"space_group": "Fm-3m (225)", "unstrained_cell_to_which_the_indices_refer": {"a_ang": 3.995, "b_ang": 3.995, "c_ang": 3.995, "alpha": 90.0, "beta": 90.0, "gamma": 90.0}, "bulk_modulus_at_fixed_shape_and_sites_GPa": 92, "atoms": [{"element": "Al", "neighbours_ang": "12 Al at 2.825"}]}, "run_times": ["r²SCAN relaxation of the perfect crystal, in the DFT code (1 atoms): 9 s on 8 vCPUs (AMD EPYC).", "a search of paths of slip on the learned potential PET-MAD (7 atoms): 21 s on 16 vCPUs (Intel Xeon).", "r²SCAN single points of the perfect crystal, in the DFT code (11 atoms): 50 s on 8 vCPUs (AMD EPYC).", "r²SCAN relaxations and single points along a slip, in the DFT code, 2 runs (11 atoms): 103 to 333 s each on 16 vCPUs (AMD EPYC).", "PBEsol search for the perfect crystal's volume, in the DFT code (1 atoms): 4 s on 8 vCPUs (AMD EPYC).", "PBEsol single points on r²SCAN's structures, in the DFT code (11 atoms): 33 s on 16 vCPUs (AMD EPYC).", "RPBE search for the perfect crystal's volume, in the DFT code (1 atoms): 5 s on 8 vCPUs (AMD EPYC).", "RPBE single points on r²SCAN's structures, in the DFT code (11 atoms): 36 s on 16 vCPUs (AMD EPYC).", "LDA search for the perfect crystal's volume, in the DFT code (1 atoms): 4 s on 8 vCPUs (AMD EPYC).", "LDA single points on r²SCAN's structures, in the DFT code (11 atoms): 28 s on 16 vCPUs (AMD EPYC)."]}